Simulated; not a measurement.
{"formula": "BaAt2O7H2", "space_group": "C2/c", "property": "orbital make-up of the electronic states", "method": {"name": "r²SCAN, with Löwdin's projections of the states", "program": "our DFT code", "known_error": "In our tests on 61 crystals, our DFT code and VASP agreed within 0.05 eV on a centre and 1 point on a share nine times in ten, but another choice of orbitals often changes a share by 10 to 60% of itself, and typically moves a centre by 0.1 eV, or by 0.3 for an early metal's d and 0.7 for a metal's p."}, "notes": ["Our DFT code projects the states on free atoms' orbitals, made orthogonal by Löwdin's method, and our own script averages over energy, so counts and shares are approximate.", "A shell's centre is the mean energy of the middle 80% of its filled states, over all its element's atoms, and its marks are the means around their 10% and 90% points. Its count includes its share of the bonds, so a formally empty shell has one too.", "What a shell has below the lowest energy that is counted, as in the 2s bands of N, O and F, is left out, so its count can be short.", "Energies are from the valence-band top, and states are counted down to −12 eV, or −17 for Ba 5p. A shell may have gaps between its marks, so its centre is a mean and needn't be a level. Weight in a distant band can pull a mark far out, and the centre too.", "The shares of the highest filled and the lowest empty state are means over any states that are degenerate with them. Those within 0.3 eV can differ, since a flatter band nearby can outweigh that state.", "The rest of the states lies in shells that aren't named, such as most elements' outer s, or in no orbital, as between the atoms. Most metals' empty p shells aren't projected on, so their neighbours' counts and shares take in part of that weight.", "The empty d shell of Ba is projected on for the shares, and not for the counts.", "The d shell of Ba is wide enough to take in part of the neighbours' states, so its weight in the filled states can be too high.", "These states are calculated without spin–orbit coupling, which would split At 6p and Ba 5p.", "The remaining notes are on the crystal's structure and ground state.", "Nearly all the compounds of At from which the hull is built are copies of like elements' compounds, so a missing competing phase is likelier than usual.", "Spin–orbit coupling, left out unless a result names it, is strong in At. In our r²SCAN tests it raised four astatides' formation energies by 0.2 eV per At atom, lowered KAtF₄'s by as much, and narrowed the astatides' gaps by up to 0.9 eV.", "The gap in r²SCAN is typically 20 to 30% too narrow, by our tests.", "With spin–orbit coupling a gap in r²SCAN is usually too narrow, so it needn't be nearer the real one than the gap without."], "values": {"filled_shells": {"Ba 5p": {"electrons_per_atom": 5.9, "centre_eV": -9.59, "lower_mark_eV": -9.7, "upper_mark_eV": -8.5}, "At 6p": {"electrons_per_atom": 2.1, "centre_eV": -4.23, "lower_mark_eV": -5.1, "upper_mark_eV": -2.6}, "O 2p": {"electrons_per_atom": 5.0, "centre_eV": -1.75, "lower_mark_eV": -5.1, "upper_mark_eV": -0.3}, "H 1s": {"electrons_per_atom": 0.4, "centre_eV": -6.72, "lower_mark_eV": -7.3, "upper_mark_eV": -3.2}}, "shares_within_0.3_eV_of_the_valence_band_top_percent": {"O 2p": 93, "At 6p": 1, "Ba 5d": 1, "the rest": 5}, "shares_within_0.3_eV_of_the_conduction_band_bottom_percent": {"At 6p": 55, "O 2p": 30, "Ba 5d": 2, "the rest": 13}, "shares_of_the_highest_filled_state_percent": {"O 2p": 95, "At 6p": 1, "the rest": 4}, "shares_of_the_lowest_empty_state_percent": {"At 6p": 56, "O 2p": 27, "Ba 5d": 2, "the rest": 15}}, "structure": {"cell": {"a": 13.432, "b": 7.755, "c": 9.125, "beta": 132.01}, "sites": [["Ba", "4e", 0, 0.1358, 0.25], ["At", "8f", 0.1811, 0.4539, 0.6919], ["O", "4e", 0, 0.793, 0.25], ["O", "8f", 0.0681, 0.3399, 0.0759], ["O", "8f", 0.1529, 0.0788, 0.6419], ["O", "8f", 0.1829, 0.4193, 0.485], ["H", "8f", 0.0316, 0.2767, 0.8634]], "relaxed_in": "r²SCAN", "starting_structure": "a guess, made by putting other elements into another crystal's structure, with its cell estimated from like compounds, by learned potentials and a fit to DFT's volumes"}, "ground_state": {"method": "r²SCAN", "program": "our DFT code", "energy_above_hull_meV_per_atom": 21, "magnetic_order": "none"}, "notes_on_the_results": {"notes": ["The highest energy at which Ba 5p holds most of the states is −9.46 eV, and the next band begins 2.10 eV above that."]}, "run_times": {"this_property": ["Our DFT code, r²SCAN single point with density of states, 2 runs (24 atoms, 5×5×5 k-mesh, 10×10×10 k-mesh for the density of states): 2.5 min each on 16 vCPUs (Intel Xeon).", "Of these, the runs added for the analysis of the shells (methods run: r²SCAN) used 39 vCPU-minutes.", "Of these, the runs added for the analysis of the band edges (methods run: r²SCAN) used 40 vCPU-minutes.", "A calculation may also rest on runs that weren't added for it."]}}